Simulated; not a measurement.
{"series": "added HX (0.6 per nm², or 1 for each (1×1) cell of the unreconstructed face), on bare bixbyite In₂O₃(111)", "what_changes": "the halogen X", "about": "These values are gathered from the members' own records, and the series may have further members that aren't given here. A pair of members is compared in the methods that have both. The methods disagree on it if two put it in opposite orders, each by more than any stated margin, and it's otherwise too close to tell if one is within that margin. Signs are counted likewise. A percentage is null where the mean size is within the margin. Agreement between methods doesn't show that they're right.", "quantities": [{"quantity": "the mean energy of HX(g) → HX(surface, split or whole), in eV", "methods_and_checks": ["r²SCAN+rVV10, on the lowest structures that a search on learned potentials and DFT's relaxations found. A mean or a change counts from the starting surface. RPBE, rev-vdW-DF2 and HSE06 are single points on the r²SCAN+rVV10 structures and lattice, and of those only rev-vdW-DF2 has dispersion. The cell keeps the untreated lattice, so a modified layer can be strained. Energies have no zero-point, thermal or spin–orbit terms, and none is a barrier. These values haven't been checked against measurements."], "members": [{"member": "F", "note": "The added atoms lie on the surface, and break none of its back bonds. Still whole: 0 of the 1 HF.", "r²SCAN+rVV10": -2.17, "RPBE": -1.5, "rev-vdW-DF2": -1.86, "HSE06": -1.85}, {"member": "Cl", "note": "The added atoms lie on the surface, and break none of its back bonds. Still whole: 0 of the 1 HCl.", "r²SCAN+rVV10": -2.81, "RPBE": -1.89, "rev-vdW-DF2": -2.43, "HSE06": -2.45}, {"member": "Br", "note": "The added atoms lie on the surface, and break none of its back bonds. Still whole: 0 of the 1 HBr.", "r²SCAN+rVV10": -3.05, "RPBE": -2.06, "rev-vdW-DF2": -2.65, "HSE06": -2.68}], "agreement": {"margin": 0.03, "all methods": {"on_each_member's_sign": {"agree": 3, "disagree": 0}, "on_each_pair's_order": {"agree": 3, "disagree": 0}}, "RPBE against r²SCAN+rVV10": {"on_each_member's_sign": {"agree": 3, "disagree": 0}, "on_each_pair's_order": {"agree": 3, "disagree": 0}, "mean_difference": 0.86, "mean_absolute_difference_as_percent_of_the_mean_size": 32.1, "mean_absolute_difference_in_changes_between_members_as_percent_of_their_mean_size": 36.4}, "rev-vdW-DF2 against r²SCAN+rVV10": {"on_each_member's_sign": {"agree": 3, "disagree": 0}, "on_each_pair's_order": {"agree": 3, "disagree": 0}, "mean_difference": 0.363, "mean_absolute_difference_as_percent_of_the_mean_size": 13.6, "mean_absolute_difference_in_changes_between_members_as_percent_of_their_mean_size": 10.2}, "HSE06 against r²SCAN+rVV10": {"on_each_member's_sign": {"agree": 3, "disagree": 0}, "on_each_pair's_order": {"agree": 3, "disagree": 0}, "mean_difference": 0.35, "mean_absolute_difference_as_percent_of_the_mean_size": 13.1, "mean_absolute_difference_in_changes_between_members_as_percent_of_their_mean_size": 5.7}}}, {"quantity": "the rise of the vacuum level over the slab's inside, in eV", "methods_and_checks": ["r²SCAN+rVV10, on the lowest structures that a search on learned potentials and DFT's relaxations found. A mean or a change counts from the starting surface. RPBE, rev-vdW-DF2 and HSE06 are single points on the r²SCAN+rVV10 structures and lattice, and of those only rev-vdW-DF2 has dispersion. The cell keeps the untreated lattice, so a modified layer can be strained. Energies have no zero-point, thermal or spin–orbit terms, and none is a barrier. These values haven't been checked against measurements."], "members": [{"member": "F", "r²SCAN+rVV10": -0.13, "RPBE": -0.11, "rev-vdW-DF2": -0.12, "HSE06": -0.12}, {"member": "Cl", "r²SCAN+rVV10": -0.03, "RPBE": -0.01, "rev-vdW-DF2": -0.04, "HSE06": -0.02}, {"member": "Br", "r²SCAN+rVV10": -0.03, "RPBE": -0.01, "rev-vdW-DF2": -0.04, "HSE06": -0.01}], "agreement": {"margin": 0.03, "all methods": {"on_each_member's_sign": {"agree": 1, "disagree": 0, "too_close_to_tell": 2}, "on_each_pair's_order": {"agree": 2, "disagree": 0, "too_close_to_tell": 1}}, "RPBE against r²SCAN+rVV10": {"on_each_member's_sign": {"agree": 1, "disagree": 0, "too_close_to_tell": 2}, "on_each_pair's_order": {"agree": 2, "disagree": 0, "too_close_to_tell": 1}, "mean_difference": 0.02, "mean_absolute_difference_as_percent_of_the_mean_size": 31.6, "mean_absolute_difference_in_changes_between_members_as_percent_of_their_mean_size": 0.0}, "rev-vdW-DF2 against r²SCAN+rVV10": {"on_each_member's_sign": {"agree": 1, "disagree": 0, "too_close_to_tell": 2}, "on_each_pair's_order": {"agree": 2, "disagree": 0, "too_close_to_tell": 1}, "mean_difference": -0.00333, "mean_absolute_difference_as_percent_of_the_mean_size": 15.8, "mean_absolute_difference_in_changes_between_members_as_percent_of_their_mean_size": 20.0}, "HSE06 against r²SCAN+rVV10": {"on_each_member's_sign": {"agree": 1, "disagree": 0, "too_close_to_tell": 2}, "on_each_pair's_order": {"agree": 2, "disagree": 0, "too_close_to_tell": 1}, "mean_difference": 0.0133, "mean_absolute_difference_as_percent_of_the_mean_size": 21.1, "mean_absolute_difference_in_changes_between_members_as_percent_of_their_mean_size": 10.0}}}]}